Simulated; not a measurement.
{"property": "segregation of a dopant, solute or vacancy to a planar fault", "host": "TiSi2", "host_structure": "C54", "fault": "stacking fault on (0 0 1), with a shift of 1/4[1 1 0]", "guest": "a vacancy of Ti", "series": ["Guests on sites of Ti at the stacking fault on (0 0 1), with a shift of 1/4[1 1 0] in C54 TiSi2"], "definition": "A segregation energy is that of the cell with the guest at a site, less that with it at the reference, 11.8 Å from the fault's middle. A negative one means that the fault binds the guest.", "method": "r²SCAN, with plane waves and PAW, in a fixed periodic cell of 108 sites, in which the faults lie 26 Å apart and the guest 8.2 Å from its images. The learned potential PET-MAD, which knows no charge, relaxed 15 starts, with the guest or its neighbours pushed off each site. r²SCAN relaxed every atom, from each ideal site, keeping each start's symmetry. The plane waves faded out smoothly about a cutoff of 360 eV, with Gaussian smearing of 0.2 eV, and energies are taken to zero width. It was relaxed on 3×3×1 k-points, and its energy is on 9×9×2. The DFT code's search for lower electronic states ran on each final structure, on the coarser mesh, and included magnetic ones. PBEsol and RPBE repeated the main sites as single points on r²SCAN's structures, at 330 and 330 eV. The structures were scaled by 0.996 for PBEsol and 1.011 for RPBE, which brings the pure host to that functional's own volume. There is no spin–orbit coupling, and no vibration or temperature. Neighbours are listed out to 3.07 Å, or to 1.22 times the nearest one's distance if that is more.", "known_errors": "These segregation energies haven't been checked against measurements. Wider or longer cells, or denser k-meshes, moved the energies of ten substitutional solutes in nonmagnetic elemental metals by 0.005 eV (5%) on average, and at most by 0.02. Larger cells weren't tried in compounds. A search with three times the starts and no symmetry changed one of 13 cases drawn at random, none of them an interstitial, by over 0.01 eV. That was Ni in TiN, by 0.06, which can leave its site in several directions. A metal's expansion is an estimate, corrected by the finer mesh's stress and a guessed stiffness, and can differ by 0.05 Å from its relaxed structure's.", "segregation_energy_on_the_site_nearest_the_fault's_middle_eV": {"r2SCAN": 0.03, "PBEsol": 0.012, "RPBE": 0.033}, "agreement": "The methods agree on the sign. They span 0.021, or 84% of their mean size.", "lowest_site_near_the_fault": {"height_ang": 5.37, "segregation_energy_eV": {"r2SCAN": -0.056, "PBEsol": -0.058, "RPBE": -0.05}}, "sites": [{"height_ang": 1.09, "segregation_energy_eV": {"r2SCAN": 0.03, "PBEsol": 0.012, "RPBE": 0.033}, "r2SCAN": {"without_the_guest": {"neighbours_ang": "2 Si at 2.551, 2 Si at 2.574, 2 Si at 2.710, 2 Si at 2.740, 2 Si at 2.804", "bader_charge_e": 1.25}, "neighbours_ang": "1 Si at 2.408, 1 Si at 2.415, 2 Si at 2.452, 2 Si at 2.721, 2 Si at 2.787, 2 Si at 2.854", "segregation_on_the_coarser_mesh_eV": 0.011}}, {"height_ang": 3.2, "segregation_energy_eV": {"r2SCAN": 0.029, "PBEsol": 0.017, "RPBE": 0.033}, "r2SCAN": {"without_the_guest": {"neighbours_ang": "2 Si at 2.562, 2 Si at 2.569, 2 Si at 2.720, 2 Si at 2.759, 2 Si at 2.775", "bader_charge_e": 1.25}, "neighbours_ang": "2 Si at 2.419, 1 Si at 2.433, 1 Si at 2.443, 1 Si at 2.721, 1 Si at 2.731, 1 Si at 2.787, 1 Si at 2.800, 2 Si at 2.809", "segregation_on_the_coarser_mesh_eV": 0.026}}, {"height_ang": 5.37, "segregation_energy_eV": {"r2SCAN": -0.056, "PBEsol": -0.058, "RPBE": -0.05}, "r2SCAN": {"without_the_guest": {"neighbours_ang": "2 Si at 2.537, 2 Si at 2.558, 2 Si at 2.727, 2 Si at 2.740, 2 Si at 2.786", "bader_charge_e": 1.25}, "neighbours_ang": "2 Si at 2.393, 1 Si at 2.438, 1 Si at 2.444, 2 Si at 2.734, 1 Si at 2.758, 1 Si at 2.765, 2 Si at 2.831", "segregation_on_the_coarser_mesh_eV": -0.073}}, {"height_ang": 9.62, "segregation_energy_eV": {"r2SCAN": -0.008}, "r2SCAN": {"without_the_guest": {"neighbours_ang": "4 Si at 2.545, 4 Si at 2.739, 2 Si at 2.775", "bader_charge_e": 1.25}, "neighbours_ang": "1 Si at 2.404, 3 Si at 2.409, 4 Si at 2.744, 2 Si at 2.808", "segregation_on_the_coarser_mesh_eV": 0.003}}, {"height_ang": 11.75, "role": "the reference", "stands_at_eV": 0.0, "r2SCAN": {"without_the_guest": {"neighbours_ang": "4 Si at 2.546, 4 Si at 2.738, 2 Si at 2.777", "bader_charge_e": 1.25}, "neighbours_ang": "3 Si at 2.408, 1 Si at 2.412, 4 Si at 2.744, 1 Si at 2.806, 1 Si at 2.811"}}], "relaxation_volume_at_the_reference_from_the_cell's_pressure_r2SCAN_ang3": -3.4, "clean_fault_r2SCAN": {"energy_mJ_per_m2": 186, "expansion_along_the_normal_ang": 0.08, "volume_for_each_site_ang3": 14.01}, "perfect_crystal_r2SCAN": {"space_group": "Fddd (70)", "unstrained_cell_to_which_the_indices_refer": {"a_ang": 8.228, "b_ang": 4.778, "c_ang": 8.523, "alpha": 90.0, "beta": 90.0, "gamma": 90.0}, "bulk_modulus_at_fixed_shape_and_sites_GPa": 151}, "structures_r2SCAN": {"about": "The atoms are those nearest the guest, in Å from it, with z along the fault's normal.", "cell_ang": [[7.115, 4.132, 0.0], [-7.157, 4.132, 0.0], [-1.179, -2.066, 25.653]], "at_a_height_of_1.09_ang": ["Si 1.116 -0.635 2.038", "Si -1.118 0.646 2.041", "Si 1.100 0.655 -2.090", "Si -1.098 -0.657 -2.091", "Si 2.353 -1.363 -0.042", "Si -2.354 1.369 -0.038", "Si 2.416 1.384 -0.016", "Si -2.423 -1.382 -0.019", "Si 0.042 -2.852 -0.019", "Si -0.046 2.853 -0.021", "Ti -1.201 -2.083 2.132", "Ti 1.198 2.088 2.132", "Ti -1.199 2.089 -2.217", "Ti 1.204 -2.094 -2.217", "Si -3.510 -0.677 2.113", "Si 3.509 0.687 2.114", "Si 1.197 3.362 -2.159", "Si 1.170 -3.419 2.116", "Si -3.587 0.724 -2.174", "Si 3.594 -0.728 -2.174", "Si -1.146 -0.654 4.251", "Si 1.146 0.659 4.252", "Si 0.055 1.373 -4.318", "Si -0.049 -1.379 -4.316", "Ti 3.576 -2.064 2.086", "Ti 3.560 2.062 -2.185"], "at_the_reference": ["Si -1.104 0.641 -2.040", "Si 1.107 -0.638 -2.041", "Si -0.010 1.274 2.043", "Si 0.006 -1.276 2.047", "Si -2.366 1.385 0.022", "Si 0.031 -2.742 -0.014", "Si -0.031 2.744 -0.013", "Si 2.369 -1.386 0.021", "Si -2.427 -1.408 0.003", "Si 2.431 1.410 0.003", "Ti -1.202 -2.078 -2.147", "Ti 1.206 2.083 -2.147", "Ti 2.405 0.015 2.156", "Ti -2.405 -0.014 2.156", "Si -3.507 -0.655 -2.118", "Si 3.507 0.657 -2.118", "Si -2.307 -2.721 2.121", "Si -1.184 3.450 -2.129", "Si 2.411 -2.738 2.132", "Si 1.156 0.655 -4.247", "Si -1.153 -0.649 -4.248", "Si 1.140 0.681 4.255", "Si -1.141 -0.685 4.255", "Ti -3.576 2.069 -2.098", "Ti 0.021 -4.131 2.107"]}, "run_times": ["r²SCAN relaxation of the perfect crystal, in the DFT code (6 atoms): 77 s on 8 vCPUs (AMD EPYC).", "a search of a boundary's structures on the learned potential PET-MAD (36 atoms): 45 s on 16 vCPUs (AMD EPYC).", "r²SCAN relaxation of a fault, with single points of it and of the perfect crystal, in the DFT code (36 atoms): 435 s on 16 vCPUs (AMD EPYC).", "a search of a guest's sites and forms on the learned potential PET-MAD (108 atoms): 34 s on 16 vCPUs (AMD EPYC).", "r²SCAN runs of the wide cell without a guest, in the DFT code, 2 runs (108 atoms): 273 to 276 s each on 16 vCPUs (AMD EPYC, Intel Xeon).", "r²SCAN relaxation and single point of a guest at one site, in the DFT code, 5 runs (107 atoms): 382 to 2,032 s each on 16 vCPUs (AMD EPYC, Intel Xeon).", "PBEsol search for the perfect crystal's volume, in the DFT code (6 atoms): 32 s on 8 vCPUs (AMD EPYC).", "PBEsol single points on r²SCAN's structures, in the DFT code, 4 runs (107 atoms): 296 to 373 s each on 16 vCPUs (Intel Xeon, Intel Xeon 6975P-C).", "RPBE search for the perfect crystal's volume, in the DFT code (6 atoms): 28 s on 8 vCPUs (AMD EPYC).", "RPBE single points on r²SCAN's structures, in the DFT code, 4 runs (107 atoms): 279 to 621 s each on 16 vCPUs (Intel Xeon, Intel Xeon 6975P-C, Intel Xeon Platinum 8488C)."]}